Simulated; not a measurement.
{"series": "On GaF₃(01-12) at its fivefold site, one Ga atom takes one py after another", "what_changes": "their number", "about": "These values are gathered from the members' own records, and the series may have further members that aren't given here. A pair of members is compared in the methods that have both. The methods disagree on it if two put it in opposite orders, each by more than any stated margin, and it's otherwise too close to tell if one is within that margin. Signs are counted likewise. A percentage is null where the mean size is within the margin. Agreement between methods doesn't show that they're right.", "quantities": [{"quantity": "the energy to take up the last ligand, in eV", "methods_and_checks": ["A model of a step in thermal atomic layer etching. Materials and reagents are varied systematically, so this pair needn't be a known or workable etch. Each value is the energy of its equation's right side less the left, so a large positive one is a very unfavourable step. What isn't in square brackets is a gas. Each gas is the one written molecule, though some would condense or form dimers, as those of Al and Ga do strongly. Plane-wave PAW DFT, with no zero-point terms. Learned potentials proposed the structures, r²SCAN+rVV10 converged them, and any other method is a single point on those. RPBE has no dispersion term, so can put a state that dispersion binds, as it does a large adsorbed molecule, far too high. This sort of step hasn't been checked against measurements on surfaces. With two or more ligands on the atom, one search alone can miss a far lower form. "], "members": [{"member": "1", "note": "[surface] + pyridine → [Ga with 1 py]. py is pyridine.", "r²SCAN+rVV10": -2.3, "HSE06-D3(BJ)": -2.13, "rev-vdW-DF2": -2.03, "RPBE": -1.03, "ωB97M-V": -2.24}, {"member": "2", "note": "[Ga with 1 py] + pyridine → [Ga with 2 py]. In r²SCAN+rVV10 the last py's uptake costs energy. Only forms that hold it on this Ga atom were counted, so that state may be a forced one, whose energy includes the cost of opening the site, or a lower form was missed. The bonds that tie the atom to the surface fall from 5 to 4. py is pyridine. By a learned potential, the surface with 2 py on its Ga atom is metastable by about 2.3 eV.", "r²SCAN+rVV10": 0.23, "HSE06-D3(BJ)": 0.22, "rev-vdW-DF2": 0.11, "RPBE": 0.68, "ωB97M-V": 0.21}], "agreement": {"margin": 0.03, "all methods but RPBE": {"on_each_member's_sign": {"agree": 2, "disagree": 0}, "on_each_pair's_order": {"agree": 1, "disagree": 0}}, "all methods": {"on_each_member's_sign": {"agree": 2, "disagree": 0}, "on_each_pair's_order": {"agree": 1, "disagree": 0}}, "HSE06-D3(BJ) against r²SCAN+rVV10": {"on_each_member's_sign": {"agree": 2, "disagree": 0}, "on_each_pair's_order": {"agree": 1, "disagree": 0}, "mean_difference": 0.08, "mean_absolute_difference_as_percent_of_the_mean_size": 7.1, "mean_absolute_difference_in_changes_between_members_as_percent_of_their_mean_size": 7.1}, "rev-vdW-DF2 against r²SCAN+rVV10": {"on_each_member's_sign": {"agree": 2, "disagree": 0}, "on_each_pair's_order": {"agree": 1, "disagree": 0}, "mean_difference": 0.075, "mean_absolute_difference_as_percent_of_the_mean_size": 15.4, "mean_absolute_difference_in_changes_between_members_as_percent_of_their_mean_size": 15.4}, "ωB97M-V against r²SCAN+rVV10": {"on_each_member's_sign": {"agree": 2, "disagree": 0}, "on_each_pair's_order": {"agree": 1, "disagree": 0}, "mean_difference": 0.02, "mean_absolute_difference_as_percent_of_the_mean_size": 3.2, "mean_absolute_difference_in_changes_between_members_as_percent_of_their_mean_size": 3.2}, "RPBE against r²SCAN+rVV10": {"on_each_member's_sign": {"agree": 2, "disagree": 0}, "on_each_pair's_order": {"agree": 1, "disagree": 0}, "mean_difference": 0.86, "mean_absolute_difference_as_percent_of_the_mean_size": 68.0, "mean_absolute_difference_in_changes_between_members_as_percent_of_their_mean_size": 32.4}}}, {"quantity": "the energy for the atom to leave with its ligands, in eV", "methods_and_checks": ["A model of a step in thermal atomic layer etching. Materials and reagents are varied systematically, so this pair needn't be a known or workable etch. Each value is the energy of its equation's right side less the left, so a large positive one is a very unfavourable step. What isn't in square brackets is a gas. Each gas is the one written molecule, though some would condense or form dimers, as those of Al and Ga do strongly. Plane-wave PAW DFT, with no zero-point terms. Learned potentials proposed the structures, r²SCAN+rVV10 converged them, and any other method is a single point on those. RPBE has no dispersion term, so can put a state that dispersion binds, as it does a large adsorbed molecule, far too high. This sort of step hasn't been checked against measurements on surfaces. With two or more ligands on the atom, one search alone can miss a far lower form. "], "members": [{"member": "1", "note": "[Ga with 1 py] → [vacancy] + GaF₃(py). In r²SCAN+rVV10 the vacancy can heal by 1.1 eV.", "r²SCAN+rVV10": 5.19, "HSE06-D3(BJ)": 4.59, "rev-vdW-DF2": 4.09, "RPBE": 1.97, "ωB97M-V": 5.0}, {"member": "2", "note": "[Ga with 2 py] → [vacancy] + GaF₃(py)₂. In r²SCAN+rVV10 the last py's uptake costs energy. Only forms that hold it on this Ga atom were counted, so that state may be a forced one, whose energy includes the cost of opening the site, or a lower form was missed. The bonds that tie the atom to the surface fall from 5 to 4. By a learned potential, the surface with 2 py on its Ga atom is metastable by about 2.3 eV. In r²SCAN+rVV10 the vacancy can heal by 1.1 eV.", "r²SCAN+rVV10": 4.02, "HSE06-D3(BJ)": 3.56, "rev-vdW-DF2": 3.19, "RPBE": 0.9, "ωB97M-V": 3.92}], "agreement": {"margin": 0.03, "all methods but RPBE": {"on_each_member's_sign": {"agree": 2, "disagree": 0}, "on_each_pair's_order": {"agree": 1, "disagree": 0}}, "all methods": {"on_each_member's_sign": {"agree": 2, "disagree": 0}, "on_each_pair's_order": {"agree": 1, "disagree": 0}}, "HSE06-D3(BJ) against r²SCAN+rVV10": {"on_each_member's_sign": {"agree": 2, "disagree": 0}, "on_each_pair's_order": {"agree": 1, "disagree": 0}, "mean_difference": -0.53, "mean_absolute_difference_as_percent_of_the_mean_size": 11.5, "mean_absolute_difference_in_changes_between_members_as_percent_of_their_mean_size": 12.0}, "rev-vdW-DF2 against r²SCAN+rVV10": {"on_each_member's_sign": {"agree": 2, "disagree": 0}, "on_each_pair's_order": {"agree": 1, "disagree": 0}, "mean_difference": -0.965, "mean_absolute_difference_as_percent_of_the_mean_size": 21.0, "mean_absolute_difference_in_changes_between_members_as_percent_of_their_mean_size": 23.1}, "ωB97M-V against r²SCAN+rVV10": {"on_each_member's_sign": {"agree": 2, "disagree": 0}, "on_each_pair's_order": {"agree": 1, "disagree": 0}, "mean_difference": -0.145, "mean_absolute_difference_as_percent_of_the_mean_size": 3.1, "mean_absolute_difference_in_changes_between_members_as_percent_of_their_mean_size": 7.7}, "RPBE against r²SCAN+rVV10": {"on_each_member's_sign": {"agree": 2, "disagree": 0}, "on_each_pair's_order": {"agree": 1, "disagree": 0}, "mean_difference": -3.17, "mean_absolute_difference_as_percent_of_the_mean_size": 68.8, "mean_absolute_difference_in_changes_between_members_as_percent_of_their_mean_size": 8.5}}}, {"quantity": "the energy of the whole removal from this site, in eV", "methods_and_checks": ["A model of a step in thermal atomic layer etching. Materials and reagents are varied systematically, so this pair needn't be a known or workable etch. Each value is the energy of its equation's right side less the left, so a large positive one is a very unfavourable step. What isn't in square brackets is a gas. Each gas is the one written molecule, though some would condense or form dimers, as those of Al and Ga do strongly. Plane-wave PAW DFT, with no zero-point terms. Learned potentials proposed the structures, r²SCAN+rVV10 converged them, and any other method is a single point on those. RPBE has no dispersion term, so can put a state that dispersion binds, as it does a large adsorbed molecule, far too high. This sort of step hasn't been checked against measurements on surfaces. With two or more ligands on the atom, one search alone can miss a far lower form. "], "members": [{"member": "1", "note": "[surface] + pyridine → [vacancy] + GaF₃(py). In r²SCAN+rVV10 the vacancy can heal by 1.1 eV.", "r²SCAN+rVV10": 2.89, "HSE06-D3(BJ)": 2.46, "rev-vdW-DF2": 2.06, "RPBE": 0.95, "ωB97M-V": 2.75}, {"member": "2", "note": "[surface] + 2 pyridine → [vacancy] + GaF₃(py)₂. In r²SCAN+rVV10 the vacancy can heal by 1.1 eV.", "r²SCAN+rVV10": 1.96, "HSE06-D3(BJ)": 1.65, "rev-vdW-DF2": 1.28, "RPBE": 0.55, "ωB97M-V": 1.88}], "agreement": {"margin": 0.03, "all methods but RPBE": {"on_each_member's_sign": {"agree": 2, "disagree": 0}, "on_each_pair's_order": {"agree": 1, "disagree": 0}}, "all methods": {"on_each_member's_sign": {"agree": 2, "disagree": 0}, "on_each_pair's_order": {"agree": 1, "disagree": 0}}, "HSE06-D3(BJ) against r²SCAN+rVV10": {"on_each_member's_sign": {"agree": 2, "disagree": 0}, "on_each_pair's_order": {"agree": 1, "disagree": 0}, "mean_difference": -0.37, "mean_absolute_difference_as_percent_of_the_mean_size": 15.3, "mean_absolute_difference_in_changes_between_members_as_percent_of_their_mean_size": 12.9}, "rev-vdW-DF2 against r²SCAN+rVV10": {"on_each_member's_sign": {"agree": 2, "disagree": 0}, "on_each_pair's_order": {"agree": 1, "disagree": 0}, "mean_difference": -0.755, "mean_absolute_difference_as_percent_of_the_mean_size": 31.1, "mean_absolute_difference_in_changes_between_members_as_percent_of_their_mean_size": 16.1}, "ωB97M-V against r²SCAN+rVV10": {"on_each_member's_sign": {"agree": 2, "disagree": 0}, "on_each_pair's_order": {"agree": 1, "disagree": 0}, "mean_difference": -0.11, "mean_absolute_difference_as_percent_of_the_mean_size": 4.5, "mean_absolute_difference_in_changes_between_members_as_percent_of_their_mean_size": 6.5}, "RPBE against r²SCAN+rVV10": {"on_each_member's_sign": {"agree": 2, "disagree": 0}, "on_each_pair's_order": {"agree": 1, "disagree": 0}, "mean_difference": -1.68, "mean_absolute_difference_as_percent_of_the_mean_size": 69.1, "mean_absolute_difference_in_changes_between_members_as_percent_of_their_mean_size": 57.0}}}, {"quantity": "the energy of the whole removal from the bulk crystal, in eV", "methods_and_checks": ["A model of a step in thermal atomic layer etching. Materials and reagents are varied systematically, so this pair needn't be a known or workable etch. Each value is the energy of its equation's right side less the left, so a large positive one is a very unfavourable step. What isn't in square brackets is a gas. Each gas is the one written molecule, though some would condense or form dimers, as those of Al and Ga do strongly. Plane-wave PAW DFT, with no zero-point terms. Learned potentials proposed the structures, r²SCAN+rVV10 converged them, and any other method is a single point on those. RPBE has no dispersion term, so can put a state that dispersion binds, as it does a large adsorbed molecule, far too high. This sort of step hasn't been checked against measurements on surfaces. With two or more ligands on the atom, one search alone can miss a far lower form. "], "members": [{"member": "1", "note": "[Ga's share of the crystal] + pyridine → GaF₃(py).", "r²SCAN+rVV10": 1.06, "HSE06-D3(BJ)": 0.76, "rev-vdW-DF2": 0.54, "RPBE": -0.2, "ωB97M-V": 0.96}, {"member": "2", "note": "[Ga's share of the crystal] + 2 pyridine → GaF₃(py)₂.", "r²SCAN+rVV10": 0.13, "HSE06-D3(BJ)": -0.05, "rev-vdW-DF2": -0.24, "RPBE": -0.59, "ωB97M-V": 0.09}], "agreement": {"margin": 0.03, "all methods but RPBE": {"on_each_member's_sign": {"agree": 1, "disagree": 1}, "on_each_pair's_order": {"agree": 1, "disagree": 0}}, "all methods": {"on_each_member's_sign": {"agree": 0, "disagree": 2}, "on_each_pair's_order": {"agree": 1, "disagree": 0}}, "HSE06-D3(BJ) against r²SCAN+rVV10": {"on_each_member's_sign": {"agree": 1, "disagree": 1}, "on_each_pair's_order": {"agree": 1, "disagree": 0}, "mean_difference": -0.24, "mean_absolute_difference_as_percent_of_the_mean_size": 40.3, "mean_absolute_difference_in_changes_between_members_as_percent_of_their_mean_size": 12.9}, "rev-vdW-DF2 against r²SCAN+rVV10": {"on_each_member's_sign": {"agree": 1, "disagree": 1}, "on_each_pair's_order": {"agree": 1, "disagree": 0}, "mean_difference": -0.445, "mean_absolute_difference_as_percent_of_the_mean_size": 74.8, "mean_absolute_difference_in_changes_between_members_as_percent_of_their_mean_size": 16.1}, "ωB97M-V against r²SCAN+rVV10": {"on_each_member's_sign": {"agree": 2, "disagree": 0}, "on_each_pair's_order": {"agree": 1, "disagree": 0}, "mean_difference": -0.07, "mean_absolute_difference_as_percent_of_the_mean_size": 11.8, "mean_absolute_difference_in_changes_between_members_as_percent_of_their_mean_size": 6.5}, "RPBE against r²SCAN+rVV10": {"on_each_member's_sign": {"agree": 0, "disagree": 2}, "on_each_pair's_order": {"agree": 1, "disagree": 0}, "mean_difference": -0.99, "mean_absolute_difference_as_percent_of_the_mean_size": 166.4, "mean_absolute_difference_in_changes_between_members_as_percent_of_their_mean_size": 58.1}}}]}